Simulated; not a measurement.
{"property": "local vibrational modes of a defect", "host": "α-quartz SiO₂", "formula": "SiO2", "defect": "Ga on a site of Si paired with N on a site of O", "symbol": "Ga_Si–N_O", "charge": "0", "space_group_of_the_host": "P3_221", "series": ["Local modes of N on a site of O paired with another defect, in α-quartz SiO₂", "Local modes of Ga_Si–N_O in α-quartz SiO₂, by charge", "Local modes of Ga_Si–N_O(0) across hosts"], "method": "Every value is calculated by DFT, and not measured, in the plane-wave PAW program VASP 6.6.1, and is in the meta-GGA r²SCAN unless it's under another method's name. The cell has 72 sites, on the lattice of r²SCAN in our DFT code, with one mean-value k-point, a cutoff of 500 eV and the PAW files Ga_d_GW, N_GW_new, O_GW_new and Si. Each run began with a rough one in PBEsol. The form and spin that it starts from were the lowest at this charge in HSE06, in a search of many sites, shapes and spins in our DFT code, on an earlier build, in which this charge is stable for some Fermi levels. That leaves out states whose carrier spreads into the host's bands. Such a search misses a lower form in about 4% of cases. r²SCAN relaxed that start, and moved the light atom (N#1) by ±0.02 Å along three axes. The other force constants began as the perfect supercell's in r²SCAN, with guessed springs for new bonds. Those that a local mode needs were then calculated, by further moves along it, until at least 95% of it lay along calculated moves. That analysis is by our own code. To compare methods, the screened hybrid HSE06 and the GGAs PBEsol and RPBE were each set to relax the defect in that cell, and to move one light atom there along its stiffest axis. As a check, r²SCAN did the same in a larger cell, of 144 sites. All keep that one lattice. Each method's own would change its values. There is no dispersion term, spin–orbit coupling, temperature or zero-point expansion of the lattice.", "lab_check": "For modes of heavier atoms, r²SCAN passed a check against 45 measured lines in semiconductors, with none in an oxide. It found no mode for one. Its harmonic values of the rest were 2.0% off on average and 9% at worst, and its changes between defects in one host were 8% off, with the right sign in 269 of the 270 that were over 3%. HSE06 was about 2% off, and PBEsol and RPBE 3 to 4% too low. Over both H and heavier atoms, 45 isotope shifts were 4.6% off. Most of the measured lines were read in abstracts, reviews and tables, and no mode in a gap of the host's bands was among them.", "known_error": "In 95 defects in oxides, nitrides and other crystals with wide gaps, a cell of about twice this size changed local modes by 0.5% on average and 2.6% at most, but for one that relaxed otherwise. A 2×2×2 k-mesh changed those of about 120 defects by 0.2% on average and 3% at most. Harder PAW files at 950 eV changed 115 defects' modes by 0.5% on average and 7% at most. Moving every atom changed three defects' by at most 0.2%. A mode near a band's edge can count as local in one cell and not in another, and one can be missed if it's weakly localised, above all in a gap, or if it lies mostly on a displaced neighbour. Under 1,000 cm⁻¹ HSE06's values, which come from its forces, are now and then rough. ", "definitions": "A local mode here lies outside the perfect crystal's phonon bands (over 1% above their top, or in a gap and 2.5% clear of them), and has at least 30% of its kinetic energy on the light atoms and their neighbours. The defect's other atoms may have modes of their own, which are given apart, and only where they were calculated and lie over 2% above the bands. The point group is that of the atoms within about 3 Å of the defect, to 0.05 Å. Modes that it makes degenerate are given as one, at their mean, since the cell's shape and its k-points can split them, and can lower the point group too. Wavenumbers are harmonic unless they're called anharmonic, and are for each element's commonest isotope. Whether a mode shows in infrared absorption or Raman scattering isn't calculated. A light atom's force constants and own wavenumbers are with every other atom held, along its three principal axes, and aren't lines of a spectrum. Its quartiles are those of the wavenumbers among which its kinetic energy along that axis is shared once all atoms move. Inside the host's bands these are rough, since they rest mostly on the perfect crystal's force constants, and are no sharp lines. A small v is a vacancy.", "structure_in_r²SCAN": {"shape": "One Ga lies 0.33 Å from a 4-fold site of Si, with 3 O at 1.77 to 1.79 Å and 1 N at 1.99 Å. One N lies on a 2-fold site of O, with 1 Si at 1.77 Å and 1 Ga at 1.99 Å. Those two atoms are 1.99 Å apart.", "point_group": "C1", "atoms_Å": {"N#1": "0.000 0.000 0.000", "Si#2": "-1.612 0.221 0.697", "Ga#3": "1.256 0.596 -1.418"}, "largest_force_left_eV/Å": 0.008}, "electrons_in_r²SCAN": {"net_spin_μB": 2, "moments_in_the_atoms'_spheres_μB": {"N#1": 1.3}, "least_gap_within_one_spin_at_the_k_point_eV": 1.89, "energies_of_other_net_spins_above_it_unrelaxed_eV": {"0 μB, with every electron paired (opposed spins weren't tried, and may lie lower)": 1.74, "4 μB": 6.79}}, "top_of_the_host's_phonon_bands_in_r²SCAN": "1226 cm⁻¹, from the force constants of a perfect cell of 144 sites. Those lack the long-range field of the longest longitudinal optical waves, which may lie higher, or in a gap. Without that field a gap among the optical bands can also close, and a mode in it then isn't listed.", "local_modes": "In r²SCAN none was found about N#1, whose motion is shared among the host's own modes, or only weakly localised.", "light_atoms_in_r²SCAN": [{"atom": "N#1", "neighbours_Å": {"Si#2": 1.77, "Ga#3": 1.986}, "angle_between_them_°": 145, "principal_axes": [{"axis": "-0.86 0.00 0.51", "force_constant_eV/Å²": 29.2, "own_wavenumber_cm⁻¹": 753, "quartiles_cm⁻¹": [630, 850, 850]}, {"axis": "0.38 -0.67 0.64", "force_constant_eV/Å²": 5.46, "own_wavenumber_cm⁻¹": 325, "quartiles_cm⁻¹": [250, 340, 370]}, {"axis": "-0.34 -0.74 -0.58", "force_constant_eV/Å²": 3.63, "own_wavenumber_cm⁻¹": 265, "quartiles_cm⁻¹": [190, 250, 310]}]}], "own_wavenumber_of_N#1_along_its_stiffest_axis": {"by_method_cm⁻¹": {"r²SCAN": 753, "HSE06": 744, "PBEsol": 761, "RPBE": 741, "r²SCAN in the larger cell": 757}, "methods'_range_as_%_of_their_mean": 2.6}, "bonds_by_method_Å": {"N#1–Si#2": {"r²SCAN": 1.77, "HSE06": 1.774, "PBEsol": 1.76, "RPBE": 1.769, "r²SCAN in the larger cell": 1.768}}, "host_crystal": {"primitive_cell_Å": ["4.9192 0.0000 0.0000", "-2.4596 4.2602 0.0000", "0.0000 0.0000 5.4160"], "supercell_matrices": {"72 sites": [[-1, -2, -1], [1, 2, -1], [2, 0, -1]]}}, "run_times": ["r²SCAN relaxation, force constants and local modes, in VASP, in the small cell (72 atoms): 1,874 s on 16 vCPUs (AMD EPYC).", "HSE06 relaxation and displacements, in VASP, in the small cell (72 atoms): 2,467 s on 32 vCPUs (Intel Xeon).", "PBEsol relaxation and displacements, in VASP, in the small cell (72 atoms): 663 s on 16 vCPUs (AMD EPYC).", "RPBE relaxation and displacements, in VASP, in the small cell (72 atoms): 819 s on 16 vCPUs (AMD EPYC).", "r²SCAN relaxation and displacements, in VASP, in the main cell (144 atoms): 3,095 s on 32 vCPUs (AMD EPYC).", "r²SCAN single point at another spin, in VASP, in the small cell, 2 runs (72 atoms): 135 to 282 s each on 16 vCPUs (AMD EPYC, Intel Xeon)."]}